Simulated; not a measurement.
{"material": "amorphous Mg₄₈Si₃₆Sr₁₆ oxynitride with 20% N", "family": "silicate, aluminate and oxynitride glasses", "design": {"Al": 0, "Mg": 48, "Sr": 16, "La": 0, "Y": 0, "Sc": 0, "Ta": 0, "Ti": 0, "nitrogen": 20}, "nominal_atomic_percent": {"Mg": 21.46, "Si": 16.1, "Sr": 7.15, "O": 44.23, "N": 11.06}, "method": "One small cell of this glass, which a learned potential quenched from the melt. r²SCAN in the DFT code relaxed the atoms without spin, in a cell whose volume the potential had set, and HSE06 was run on the result. A gap lies between a cell's highest filled and lowest empty levels at Γ, so tail and defect states count. The formation energy is from the elements' crystals and O₂ and N₂ molecules, with no correction. The quench is many orders of magnitude faster than any real melt's, and the glass has no hydrogen or pores, so a deposited film may be denser or lighter. This composition may crystallise, unmix or lose nitrogen when it is really melted.", "check_against_measurements": "None of these values has been checked against measurements.", "atoms_in_the_cell": {"Mg": 16, "N": 8, "O": 34, "Si": 12, "Sr": 6}, "shows_crystalline_order": false, "formation_energy_ev_per_atom": -2.623, "r2scan_gap_ev": 3.571, "hse06_gap_ev": 4.451, "relaxation": {"converged": true, "steps": 8, "energy_change_ev": -0.078, "largest_force_left_ev_per_angstrom": 0.029}, "structure_from_the_learned_potential": {"cubic_cell_side_angstrom": 9.947, "positions_angstrom": {"Mg": [[4.547, 1.038, 2.491], [8.761, 3.516, 3.873], [0.691, 2.136, 6.944], [0.659, 6.499, 4.917], [6.434, 3.501, 8.89], [1.296, 1.511, 3.348], [9.078, 8.523, 3.239], [7.811, 1.043, 0.963], [7.632, 1.392, 6.344], [6.345, 4.276, 5.933], [4.472, 8.279, 7.852], [6.275, 8.118, 1.606], [9.539, 3.097, 9.851], [2.973, 2.145, 9.376], [8.557, 5.992, 1.911], [8.861, 9.337, 8.806]], "N": [[5.371, 5.797, 4.929], [8.321, 0.03, 4.784], [4.385, 0.287, 8.742], [7.701, 2.059, 2.873], [2.327, 0.471, 0.446], [7.418, 5.009, 7.876], [7.13, 4.696, 2.879], [8.176, 3.337, 5.769]], "O": [[5.74, 0.466, 3.985], [2.457, 5.289, 1.692], [0.941, 1.081, 5.264], [0.595, 9.791, 2.44], [6.166, 9.612, 6.923], [0.725, 3.515, 2.95], [1.605, 3.178, 0.415], [5.041, 6.538, 2.315], [3.904, 7.899, 6.076], [3.255, 7.874, 9.503], [0.044, 6.803, 3.068], [9.732, 3.492, 7.992], [7.568, 9.499, 2.232], [2.609, 6.159, 4.578], [9.838, 4.973, 0.792], [5.206, 2.894, 1.871], [0.352, 8.355, 5.499], [9.585, 1.076, 0.188], [9.762, 5.566, 6.388], [2.516, 2.661, 7.402], [5.766, 6.988, 8.315], [4.578, 9.262, 1.428], [7.28, 6.608, 0.428], [7.262, 7.256, 3.418], [3.417, 5.334, 6.921], [6.601, 1.896, 7.943], [4.428, 3.674, 8.747], [9.389, 0.448, 7.179], [0.309, 8.559, 0.061], [8.422, 7.531, 8.126], [7.049, 9.823, 9.512], [7.485, 3.091, 0.531], [4.694, 3.193, 6.037], [3.158, 1.653, 3.624]], "Si": [[1.198, 4.285, 1.532], [7.292, 0.564, 3.547], [3.747, 3.726, 7.239], [6.156, 6.029, 3.405], [6.793, 3.242, 2.063], [0.76, 0.005, 0.793], [7.271, 6.532, 8.722], [8.789, 4.378, 6.97], [9.784, 9.864, 5.635], [6.022, 0.436, 8.368], [3.868, 6.353, 5.606], [3.613, 9.416, 0.086]], "Sr": [[3.957, 0.71, 5.703], [0.735, 6.587, 8.65], [3.603, 3.992, 3.567], [4.37, 5.744, 0.147], [7.18, 7.743, 5.902], [2.367, 7.572, 2.506]]}}, "structure_relaxed_by_dft": {"cubic_cell_side_angstrom": 9.947, "positions_angstrom": {"Mg": [[4.544, 1.017, 2.482], [8.779, 3.486, 3.87], [0.642, 2.22, 6.898], [0.669, 6.553, 4.945], [6.442, 3.515, 8.884], [1.3, 1.502, 3.319], [9.1, 8.551, 3.209], [7.819, 1.029, 0.965], [7.621, 1.363, 6.348], [6.361, 4.234, 5.896], [4.438, 8.264, 7.871], [6.284, 8.11, 1.615], [9.518, 3.1, 9.855], [2.952, 2.125, 9.367], [8.552, 6.002, 1.941], [8.856, 9.347, 8.788]], "N": [[5.378, 5.776, 4.932], [8.328, 9.92, 4.779], [4.387, 0.29, 8.729], [7.721, 2.034, 2.864], [2.343, 0.468, 0.504], [7.403, 5.032, 7.858], [7.135, 4.68, 2.891], [8.222, 3.315, 5.792]], "O": [[5.746, 0.461, 3.982], [2.444, 5.29, 1.696], [0.893, 1.155, 5.229], [0.578, 9.799, 2.425], [6.198, 9.648, 6.92], [0.745, 3.494, 2.934], [1.602, 3.189, 0.397], [5.02, 6.502, 2.309], [3.937, 7.881, 6.082], [3.243, 7.884, 9.514], [0.05, 6.831, 3.09], [9.759, 3.583, 8.019], [7.573, 9.486, 2.232], [2.614, 6.15, 4.586], [9.82, 4.96, 0.824], [5.204, 2.86, 1.898], [0.474, 8.419, 5.517], [9.59, 1.079, 0.178], [9.724, 5.615, 6.382], [2.505, 2.668, 7.382], [5.748, 7.008, 8.353], [4.605, 9.254, 1.418], [7.297, 6.605, 0.431], [7.242, 7.233, 3.402], [3.45, 5.319, 6.923], [6.616, 1.912, 7.95], [4.42, 3.662, 8.751], [9.392, 0.48, 7.168], [0.304, 8.557, 0.06], [8.392, 7.55, 8.112], [7.047, 9.825, 9.51], [7.469, 3.09, 0.535], [4.706, 3.169, 6.045], [3.159, 1.624, 3.621]], "Si": [[1.197, 4.279, 1.524], [7.302, 0.544, 3.551], [3.755, 3.709, 7.24], [6.142, 6.011, 3.398], [6.788, 3.225, 2.075], [0.762, 0.005, 0.784], [7.253, 6.548, 8.725], [8.784, 4.407, 6.975], [9.804, 9.889, 5.632], [6.036, 0.452, 8.367], [3.876, 6.34, 5.604], [3.624, 9.426, 0.092]], "Sr": [[3.953, 0.704, 5.692], [0.652, 6.522, 8.693], [3.602, 3.966, 3.557], [4.355, 5.748, 0.139], [7.115, 7.738, 5.89], [2.384, 7.567, 2.505]]}}, "run_times": ["a learned potential's quench at 7 K/ps in LAMMPS, 4 melts to a run, 4 runs (396 to 400 atoms): 2,886 to 5,282 s each on 4 vCPUs (AMD EPYC, Intel Xeon).", "a learned potential's quench of 6 small cells in LAMMPS (78 atoms): 278 s on 4 vCPUs (AMD EPYC).", "r²SCAN relaxation, 6 runs (76 to 85 atoms): 27 to 79 s each on 16 vCPUs (AMD EPYC, Intel Xeon).", "r²SCAN single point, 6 runs (76 to 85 atoms): 8 to 12 s each on 16 vCPUs (AMD EPYC).", "HSE06 single point, 6 runs (76 to 85 atoms): 20 to 36 s each on 16 vCPUs (AMD EPYC, Intel Xeon)."]}